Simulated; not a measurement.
{"material": "P-3m1 Sb₂Te(0001) on Pbca HfO₂(010)", "family": "metals on semiconductors and insulators", "design": {"substrate": "HfO2 Pbca", "film": "Sb2Te", "fit": 1}, "method": "One abrupt interface between two stoichiometric slabs in vacuum, at 0 K, with the film strained to the substrate. Indices are on the axes of each space group's standard setting. Each crystal was relaxed beforehand in r²SCAN+rVV10 in VASP. The learned potential PET-MAD ranked its faces and endings, and with D3 chose the arrangement, and but for magnetic metals and some other magnets set the film's thinning and inner displacements and each slab's far face, which DFT holds as they are. r²SCAN+rVV10 in our DFT code (PAW, 480 eV, dipole correction) relaxed up to 6 Å on each side of the interface, and the same atoms of each slab alone, for up to three pairs of endings. The values are those of the pair with the highest work of separation less the cost of its two cuts, which is the potential's less what the bare slabs gain in DFT. Band edges are those of the unstrained bulk crystals in HSE06, plus any spin–orbit shift from r²SCAN in VASP, lined up by the atoms' potentials in each slab's middle, and followed to the interface along any field there.", "check_against_measurements": {"summary": "The barriers were compared with published measurements on 249 pairs, whatever face was measured and with a pair's two barriers related by its measured gap, and were 0.45 eV off for electrons and 0.53 for holes (root mean square), with the largest misses on wide gaps. Their differences between two substrates under one metal beat predicting none, though for electrons only narrowly without the gaps of over 5 eV, but those between two metals on one substrate didn't: they were 0.44 eV off against 0.38, though 70% of those measured at 0.2 eV or more had the right sign. The works were compared with those of 62 pairs, mostly from liquid drops on ceramics or glass and then raised by 28% (the median by which the solid metals' calculated surface energies exceed their liquids' measured surface tensions), and were 0.76 J/m² too high on average, most of all on nitrides, SiC and diamond, and their differences were worse than predicting none (1.04 against 0.54 J/m²). The dipole is unchecked. Where two metals' barriers were calculated to differ by 0.65 eV or more, the measured difference was typically a third of that, so a ranking of metals is the calculation's, and may not hold in real contacts. The 25 electron barriers that were calculated at 0.6 eV or less, with 1.5 eV or more for holes, were 0.5 eV too low on average. About a fifth of the library was added after this comparison: most of its magnets, ordered alloys and semimetals, every crystal of over 24 atoms, and those with Pr, Nd or a noble gas. Eleven electron barriers with those metals, seven of them Cr's, were then 0.77 eV off, or 0.43 without Cr on BN, which was 2.2 eV too low. Three more were stopped unfinished.", "properties": {"electron barrier": {"bar": "missed, with an error in a change of substrate of 0.63 eV, against a bar of 0.40 and 1.31 for predicting no change", "least_change_taken_as_resolved": "0.65 eV"}, "hole barrier": {"bar": "missed, with an error in a change of substrate of 0.80 eV, against a bar of 0.40 and 1.71 for predicting no change", "least_change_taken_as_resolved": "0.8 eV"}}, "failed": {"a barrier's change between two metals on one substrate": "an error of 0.44 eV, against a bar of 0.40 and 0.38 for predicting no change", "work of separation": "an error in a change of 1.04 J/m², against a bar of 0.45 and 0.54 for predicting no change"}}, "known_limit": "Against measurements of liquid metals on crystals with a gap, this method's works of separation did worse than predicting no change. They are those of ideal, clean faces, and can be many times the measured ones, above all on diamond, SiC and nitrides.", "warnings": ["Nothing tests how far the two crystals would react in time, or whether this interface could be grown. Other faces, endings or oxygen contents can give very different values."], "caution": "Some of these results are doubtful; see the notes after them.", "substrate": {"formula": "HfO2", "space_group": "Pbca", "lattice_lengths_A": [5.037, 9.968, 5.214], "face": "(010)", "cells_in_the_ending": 1, "outer_planes_before_relaxing": "O₂, Hf₂ at 0.9 Å, O₂ at 1.8 Å, O₂ at 2.3 Å", "on_the_relaxed_bare_face": "each element's outermost atom lies at a depth of 0.0 Å for O and 1.0 Å for Hf", "hse06_gap_eV": 6.01, "r2scan_rvv10_gap_without_spin_orbit_coupling_eV": 4.88, "spin_orbit_coupling_included": true, "bare_ionisation_energy_eV": 8.65, "bare_electron_affinity_eV": 2.64}, "film": {"formula": "Sb2Te", "space_group": "P-3m1", "lattice_lengths_A": [4.316, 4.316, 17.768], "face": "(0001)", "cells_in_the_ending": 1, "outer_planes_before_relaxing": "Sb, Sb at 1.5 Å", "on_the_relaxed_bare_face": "each element's outermost atom lies at a depth of 0.0 Å for Sb and 8.1 Å for Te", "note": "The lattice lengths are the unstrained crystal's, and the bare levels the strained film's.", "bare_work_function_eV": 4.29}, "fit": "5 cells of Sb₂Te(0001) on 3 of HfO₂(010), with [1-100] along [10-1], in 78.8 Å² and 189 atoms; the film is strained by +1.4% and −3.7% in the plane and +2.1% along its normal", "values": {"electron_barrier_eV": 2.21, "hole_barrier_eV": 3.8, "work_of_separation_J_per_m2": 0.52, "shortest_distance_across_A": 2.67, "interface_dipole_eV": -0.56}, "standard_errors": {"electron_barrier_eV": 0.07, "hole_barrier_eV": 0.07, "interface_dipole_eV": 0.07}, "definitions": {"electron_barrier_eV": "The substrate's conduction edge less the Fermi level.", "hole_barrier_eV": "The Fermi level less the substrate's valence edge.", "work_of_separation_J_per_m2": "The energy to part the interface into two relaxed slabs, with the film still strained.", "shortest_distance_across_A": "The shortest distance between an atom of the substrate and one of the film.", "interface_dipole_eV": "How far joining raises the film's levels against the substrate's, from where a common vacuum level puts them.", "standard_errors": "Rough allowances for tied endings, a field in a slab, charge in r²SCAN's bands or a semimetal's gap on the k-mesh. They aren't statistical, and leave out the method's own error."}, "search": ["the learned potential PET-MAD, with D3's dispersion, relaxed 32 placings of 2 pairs of endings, and has a work of separation of 0.59 J/m² for this one", "HfO₂ ends, before relaxing and in one cell of its face, in O₂, Hf₂ at 0.9 Å, O₂ at 1.8 Å, O₂ at 2.3 Å", "Sb₂Te ends, before relaxing and in one cell of its face, in Sb, Sb at 1.5 Å"], "other_endings": ["in the same DFT with Sb₂Te ending in Te, Sb at 1.7 Å, which ranks 0.10 J/m² behind: electron barrier 2.34 eV, hole barrier 3.67 eV, dipole −0.62 eV and work of separation 0.41 J/m², with a bare work function of 4.37 eV for Sb₂Te and Te–O nearest across (its joined cell's furthest atom, of Te, moved 0.31 Å)"], "bonding": "shortest distance across 2.67 Å (Sb–O, the film's atom first); contacts within 1.17 times their covalent radii and 0.7 Å of both atoms' shortest: Sb–Hf 5.1 per nm² at 3.21–3.37 Å", "structure": {"cell_A": [[5.037, 5.214, 0.0], [-10.074, 5.214, 0.0], [0.0, 0.0, 50.4]], "symbols": "O O Hf Hf O O O O Hf Hf O O O O Hf Hf O O O O Hf Hf O O O O Hf Hf O O O O Hf Hf O O O O Hf Hf O O O O Hf Hf O O O O Hf Hf O O O O Hf Hf O O O O Hf Hf O O O O Hf Hf O O O O Hf Hf O O O O Hf Hf O O O O Hf Hf O O O O Hf Hf O O O O Hf Hf O O O O Hf Hf O O O O Hf Hf O O O O Hf Hf O O O O Hf Hf O O O O Hf Hf O O O O Hf Hf O O O O Hf Hf O O Te Sb Te Sb Te Sb Sb Sb Sb Te Sb Te Sb Te Sb Sb Sb Sb Te Sb Te Sb Te Sb Sb Sb Sb Te Sb Te Sb Te Sb Sb Sb Sb Te Sb Te Sb Te Sb Sb Sb Sb", "substrate_atoms": 144, "positions_from_the_learned_potential_A": [[-5.5, 4.41, 6.85], [-2.98, 8.63, 6.84], [-1.35, 8.16, 7.85], [-8.9, 4.88, 7.85], [-2.55, 6.41, 8.66], [-5.07, 6.62, 8.66], [-7.52, 3.92, 9.27], [-5.0, 3.9, 9.27], [-3.77, 7.59, 10.11], [-1.25, 5.45, 10.11], [-4.4, 5.87, 11.05], [-1.88, 7.16, 11.05], [-6.9, 4.57, 11.86], [-4.38, 8.46, 11.86], [-1.23, 8.0, 12.81], [-8.79, 5.03, 12.81], [-0.01, 6.46, 13.72], [-2.53, 6.58, 13.72], [-5.02, 9.19, 14.19], [-2.51, 9.06, 14.19], [-3.81, 7.64, 15.1], [-1.29, 5.4, 15.1], [-3.18, 5.86, 16.04], [-0.66, 7.18, 16.04], [-5.7, 4.57, 16.86], [-3.18, 8.47, 16.86], [-1.29, 8.0, 17.79], [-8.84, 5.03, 17.79], [-2.51, 6.46, 18.7], [-5.02, 6.58, 18.7], [-7.57, 3.97, 19.17], [-5.05, 3.85, 19.17], [-3.75, 7.64, 20.09], [-1.23, 5.4, 20.09], [-4.39, 5.85, 21.04], [-1.87, 7.17, 21.05], [-6.91, 4.56, 21.86], [-4.39, 8.48, 21.85], [-1.24, 8.05, 22.78], [-8.79, 5.01, 22.77], [0.03, 6.52, 23.68], [-2.5, 6.53, 23.63], [-5.04, 9.23, 24.19], [-2.53, 9.03, 24.26], [-3.87, 7.54, 24.99], [-1.34, 5.49, 24.96], [-2.98, 6.05, 26.07], [-0.42, 6.81, 26.16], [-5.5, 9.62, 6.85], [2.06, 3.42, 6.84], [-6.38, 8.16, 7.85], [1.17, 4.88, 7.85], [-7.59, 6.41, 8.66], [-0.03, 1.41, 8.66], [2.56, 3.92, 9.27], [-5.0, 9.11, 9.27], [1.27, 2.38, 10.11], [-6.28, 5.45, 10.11], [0.63, 0.66, 11.05], [-6.92, 7.16, 11.05], [3.17, 4.57, 11.86], [0.65, 3.25, 11.86], [-6.27, 8.0, 12.81], [1.29, 5.03, 12.81], [-5.05, 6.46, 13.72], [-7.57, 6.58, 13.72], [0.01, 3.97, 14.19], [2.53, 3.85, 14.19], [1.23, 2.42, 15.1], [-6.33, 5.4, 15.1], [-8.22, 5.86, 16.04], [-5.7, 7.18, 16.04], [4.37, 4.57, 16.86], [1.86, 3.25, 16.86], [-6.33, 8.0, 17.79], [1.23, 5.03, 17.79], [-7.54, 6.46, 18.7], [0.01, 1.36, 18.7], [2.51, 3.97, 19.17], [-5.05, 9.06, 19.17], [1.29, 2.42, 20.09], [-6.27, 5.4, 20.09], [-9.43, 5.87, 21.05], [-6.91, 7.17, 21.04], [3.15, 4.56, 21.84], [0.63, 3.27, 21.85], [-6.28, 8.04, 22.77], [1.29, 5.0, 22.78], [-5.0, 6.49, 23.63], [-7.52, 6.53, 23.65], [-0.02, 4.02, 24.22], [2.51, 3.81, 24.22], [1.2, 2.33, 25.09], [-6.36, 5.54, 25.07], [-8.03, 6.03, 26.06], [-5.53, 7.16, 25.99], [-0.46, 4.41, 6.85], [-2.98, 3.42, 6.84], [-1.35, 2.94, 7.85], [-3.86, 4.88, 7.85], [2.49, 6.41, 8.66], [-0.03, 6.62, 8.66], [-2.48, 3.92, 9.27], [0.04, 3.9, 9.27], [-3.77, 2.38, 10.11], [3.79, 5.45, 10.11], [0.63, 5.87, 11.05], [-1.88, 1.95, 11.05], [-1.86, 4.57, 11.86], [-4.38, 3.25, 11.86], [-1.23, 2.79, 12.81], [-3.75, 5.03, 12.81], [-0.01, 1.24, 13.72], [-2.53, 1.36, 13.72], [-5.02, 3.97, 14.19], [-2.51, 3.85, 14.19], [-3.81, 2.42, 15.1], [3.75, 5.4, 15.1], [1.86, 5.86, 16.04], [-0.66, 1.96, 16.04], [-0.66, 4.57, 16.86], [-3.18, 3.25, 16.86], [-1.29, 2.79, 17.79], [-3.81, 5.03, 17.79], [2.53, 6.46, 18.7], [0.01, 6.58, 18.7], [-2.53, 3.97, 19.17], [-0.01, 3.85, 19.17], [-3.75, 2.42, 20.09], [3.81, 5.4, 20.09], [0.64, 5.87, 21.05], [-1.88, 1.96, 21.05], [-1.89, 4.55, 21.87], [-4.41, 3.26, 21.86], [-1.24, 2.81, 22.78], [-3.78, 4.97, 22.78], [0.05, 1.31, 23.67], [-2.48, 1.31, 23.67], [-5.06, 4.0, 24.3], [-2.54, 3.79, 24.26], [-3.81, 2.25, 25.12], [3.75, 5.5, 25.08], [2.08, 5.92, 26.05], [-0.49, 1.83, 26.08], [-7.66, 4.31, 43.56], [-5.31, 3.58, 41.86], [-5.98, 5.95, 39.87], [-7.66, 4.14, 37.93], [-5.31, 3.43, 36.22], [-5.98, 5.93, 33.58], [-7.67, 4.15, 32.06], [-5.25, 3.35, 29.88], [-5.96, 5.58, 28.26], [0.4, 6.39, 43.56], [2.74, 5.66, 41.86], [-2.96, 2.82, 39.87], [0.4, 6.23, 37.93], [2.75, 5.51, 36.22], [-2.96, 2.8, 33.58], [0.41, 6.23, 32.05], [2.75, 5.48, 29.57], [-3.02, 2.76, 28.18], [-3.63, 5.35, 43.56], [-1.28, 4.62, 41.86], [-1.95, 6.99, 39.87], [-3.63, 5.18, 37.93], [-1.28, 4.47, 36.22], [-1.95, 6.97, 33.58], [-3.64, 5.19, 32.04], [-1.24, 4.53, 29.52], [-1.95, 7.03, 28.12], [-6.65, 8.48, 43.56], [-4.31, 7.75, 41.86], [-4.97, 10.12, 39.87], [-6.65, 8.31, 37.93], [-4.3, 7.6, 36.22], [-4.97, 10.1, 33.58], [-6.65, 8.32, 32.02], [-4.38, 7.53, 29.67], [-5.02, 9.87, 28.05], [-0.6, 2.22, 43.56], [-8.34, 6.7, 41.86], [1.07, 3.86, 39.87], [-0.61, 2.05, 37.93], [-8.33, 6.56, 36.22], [1.07, 3.84, 33.58], [-0.6, 2.08, 32.02], [-8.4, 6.46, 29.57], [1.12, 3.68, 28.04]], "relaxed_positions_A": [[-5.5, 4.41, 6.85], [-2.98, 8.63, 6.84], [-1.35, 8.16, 7.85], [-8.9, 4.88, 7.85], [-2.55, 6.41, 8.66], [-5.07, 6.62, 8.66], [-7.52, 3.92, 9.27], [-5.0, 3.9, 9.27], [-3.77, 7.59, 10.11], [-1.25, 5.45, 10.11], [-4.4, 5.87, 11.05], [-1.88, 7.16, 11.05], [-6.9, 4.57, 11.86], [-4.38, 8.46, 11.86], [-1.23, 8.0, 12.81], [-8.79, 5.03, 12.81], [-0.01, 6.46, 13.72], [-2.53, 6.58, 13.72], [-5.02, 9.19, 14.19], [-2.51, 9.06, 14.19], [-3.81, 7.64, 15.1], [-1.29, 5.4, 15.1], [-3.18, 5.86, 16.04], [-0.66, 7.18, 16.04], [-5.7, 4.57, 16.86], [-3.18, 8.47, 16.86], [-1.29, 8.0, 17.79], [-8.84, 5.03, 17.79], [-2.51, 6.46, 18.7], [-5.02, 6.58, 18.7], [-7.57, 3.97, 19.17], [-5.05, 3.85, 19.17], [-3.75, 7.64, 20.09], [-1.23, 5.4, 20.09], [-4.37, 5.85, 21.02], [-1.84, 7.18, 21.02], [-6.9, 4.57, 21.85], [-4.38, 8.47, 21.84], [-1.24, 8.05, 22.78], [-8.78, 5.01, 22.78], [0.03, 6.51, 23.63], [-2.49, 6.54, 23.59], [-5.04, 9.24, 24.17], [-2.53, 9.03, 24.23], [-3.85, 7.52, 25.01], [-1.35, 5.48, 24.96], [-3.05, 5.95, 25.97], [-0.44, 6.83, 26.09], [-5.5, 9.62, 6.85], [2.06, 3.42, 6.84], [-6.38, 8.16, 7.85], [1.17, 4.88, 7.85], [-7.59, 6.41, 8.66], [-0.03, 1.41, 8.66], [2.56, 3.92, 9.27], [-5.0, 9.11, 9.27], [1.27, 2.38, 10.11], [-6.28, 5.45, 10.11], [0.63, 0.66, 11.05], [-6.92, 7.16, 11.05], [3.17, 4.57, 11.86], [0.65, 3.25, 11.86], [-6.27, 8.0, 12.81], [1.29, 5.03, 12.81], [-5.05, 6.46, 13.72], [-7.57, 6.58, 13.72], [0.01, 3.97, 14.19], [2.53, 3.85, 14.19], [1.23, 2.42, 15.1], [-6.33, 5.4, 15.1], [-8.22, 5.86, 16.04], [-5.7, 7.18, 16.04], [4.37, 4.57, 16.86], [1.86, 3.25, 16.86], [-6.33, 8.0, 17.79], [1.23, 5.03, 17.79], [-7.54, 6.46, 18.7], [0.01, 1.36, 18.7], [2.51, 3.97, 19.17], [-5.05, 9.06, 19.17], [1.29, 2.42, 20.09], [-6.27, 5.4, 20.09], [-9.41, 5.86, 21.02], [-6.89, 7.18, 21.02], [3.16, 4.56, 21.83], [0.65, 3.26, 21.83], [-6.28, 8.04, 22.78], [1.29, 5.0, 22.78], [-5.0, 6.49, 23.62], [-7.51, 6.53, 23.64], [-0.02, 4.01, 24.19], [2.51, 3.8, 24.19], [1.19, 2.33, 25.08], [-6.36, 5.55, 25.08], [-8.06, 6.01, 26.03], [-5.57, 7.19, 25.95], [-0.46, 4.41, 6.85], [-2.98, 3.42, 6.84], [-1.35, 2.94, 7.85], [-3.86, 4.88, 7.85], [2.49, 6.41, 8.66], [-0.03, 6.62, 8.66], [-2.48, 3.92, 9.27], [0.04, 3.9, 9.27], [-3.77, 2.38, 10.11], [3.79, 5.45, 10.11], [0.63, 5.87, 11.05], [-1.88, 1.95, 11.05], [-1.86, 4.57, 11.86], [-4.38, 3.25, 11.86], [-1.23, 2.79, 12.81], [-3.75, 5.03, 12.81], [-0.01, 1.24, 13.72], [-2.53, 1.36, 13.72], [-5.02, 3.97, 14.19], [-2.51, 3.85, 14.19], [-3.81, 2.42, 15.1], [3.75, 5.4, 15.1], [1.86, 5.86, 16.04], [-0.66, 1.96, 16.04], [-0.66, 4.57, 16.86], [-3.18, 3.25, 16.86], [-1.29, 2.79, 17.79], [-3.81, 5.03, 17.79], [2.53, 6.46, 18.7], [0.01, 6.58, 18.7], [-2.53, 3.97, 19.17], [-0.01, 3.85, 19.17], [-3.75, 2.42, 20.09], [3.81, 5.4, 20.09], [0.67, 5.85, 21.02], [-1.86, 1.96, 21.02], [-1.88, 4.56, 21.84], [-4.4, 3.26, 21.84], [-1.24, 2.81, 22.78], [-3.77, 4.97, 22.78], [0.05, 1.3, 23.64], [-2.48, 1.31, 23.64], [-5.06, 4.0, 24.25], [-2.55, 3.78, 24.21], [-3.82, 2.24, 25.1], [3.76, 5.51, 25.06], [2.06, 5.91, 26.01], [-0.52, 1.86, 26.02], [-7.72, 4.44, 43.6], [-5.38, 3.71, 41.91], [-6.04, 6.08, 39.92], [-7.72, 4.27, 37.98], [-5.37, 3.56, 36.26], [-6.04, 6.06, 33.63], [-7.74, 4.27, 32.09], [-5.33, 3.46, 29.94], [-5.99, 5.71, 28.3], [0.34, 6.52, 43.6], [2.68, 5.79, 41.91], [-3.02, 2.95, 39.92], [0.34, 6.36, 37.98], [2.69, 5.64, 36.26], [-3.02, 2.93, 33.63], [0.34, 6.36, 32.1], [2.67, 5.58, 29.58], [-3.11, 2.85, 28.17], [-3.69, 5.48, 43.6], [-1.35, 4.75, 41.91], [-2.01, 7.12, 39.92], [-3.69, 5.31, 37.98], [-1.34, 4.6, 36.26], [-2.01, 7.1, 33.63], [-3.7, 5.33, 32.09], [-1.32, 4.64, 29.48], [-2.05, 7.21, 28.19], [-6.71, 8.61, 43.6], [-4.37, 7.88, 41.91], [-5.03, 10.25, 39.92], [-6.71, 8.44, 37.98], [-4.37, 7.73, 36.26], [-5.04, 10.23, 33.63], [-6.73, 8.45, 32.08], [-4.42, 7.64, 29.78], [-5.07, 9.96, 28.11], [-0.67, 2.35, 43.6], [-8.4, 6.84, 41.91], [1.01, 4.0, 39.92], [-0.67, 2.19, 37.98], [-8.4, 6.69, 36.26], [1.01, 3.97, 33.63], [-0.68, 2.2, 32.08], [-8.44, 6.57, 29.59], [1.06, 3.78, 28.01]], "largest_force_eV_per_A": 0.065}, "notes_on_the_results": {"warnings": ["Sb₂Te has few states at its Fermi level, which its faces, strain or doping can therefore move, and it's calculated without spin–orbit coupling. On this k-mesh its slab shows a gap of 0.14 eV, within which that level is unsure, and the standard errors allow half of it."]}, "run_times": ["structure search with the learned potential PET-MAD and D3 (189 atoms): 353 s on 16 vCPUs (AMD EPYC).", "r²SCAN+rVV10 potentials and edges of a bulk crystal in our DFT code (24 atoms): 12 s on 16 vCPUs (Intel Xeon).", "HSE06 band edges of a bulk crystal in our DFT code (24 atoms): 25 s on 60 vCPUs (AMD EPYC).", "r²SCAN+rVV10 relaxation of a slab in our DFT code, 5 runs (45 to 189 atoms): 25 to 1,769 s each on 16 vCPUs (AMD EPYC, Intel Xeon).", "r²SCAN+rVV10 single point of a slab in our DFT code, 3 runs (144 to 189 atoms): 452 to 938 s each on 60 vCPUs (AMD EPYC, Intel Xeon).", "r²SCAN+rVV10 single point of a slab in our DFT code, 2 runs (45 atoms): 126 to 169 s each on 16 vCPUs (Intel Xeon)."]}